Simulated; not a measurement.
{"series": "Pairs of Y on a site of Al with a defect on a site of O in α-Al2O3, at the charge +2", "what_changes": "the partner", "about": "These values are gathered from the members' own records, and the series may have further members that aren't given here. A pair of members is compared in the methods that have both. The methods disagree on it if two put it in opposite orders, each by more than any stated margin, and it's otherwise too close to tell if one is within that margin. Signs are counted likewise. A percentage is null where the mean size is within the margin. Agreement between methods doesn't show that they're right.", "quantities": [{"quantity": "the relaxation volume with the Fermi level tied to the conduction band's edge, in Å³", "methods_and_checks": ["Plane-wave PAW DFT, from supercells' stresses, with each method on its own lattice. Against measurements, and as a share of their mean size, HSE06 missed the volumes of 12 dopants in Si, Ge, GaAs and diamond by 20% on average, the pressure shifts of 16 levels in Si, Ge, GaAs and InP by 19%, and the traceless dipoles of 6 defects in Si and diamond by 26%, with every clear sign right. Most of those levels' shifts are largely the band's own. No other host was checked, and so no oxide or nitride."], "members": [{"member": "Cl on a site of O", "HSE06": 41.1, "DD-r²SCAN": 40.8, "r²SCAN": 40.8}, {"member": "a vacancy of O", "HSE06": 28.9, "DD-r²SCAN": 28.1, "r²SCAN": 28.4}], "agreement": {"margin": 0.7, "all methods": {"on_each_member's_sign": {"agree": 2, "disagree": 0}, "on_each_pair's_order": {"agree": 1, "disagree": 0}}, "DD-r²SCAN against HSE06": {"on_each_member's_sign": {"agree": 2, "disagree": 0}, "on_each_pair's_order": {"agree": 1, "disagree": 0}, "mean_difference": -0.55, "mean_absolute_difference_as_percent_of_the_mean_size": 1.6, "mean_absolute_difference_in_changes_between_members_as_percent_of_their_mean_size": 4.1}, "r²SCAN against HSE06": {"on_each_member's_sign": {"agree": 2, "disagree": 0}, "on_each_pair's_order": {"agree": 1, "disagree": 0}, "mean_difference": -0.4, "mean_absolute_difference_as_percent_of_the_mean_size": 1.1, "mean_absolute_difference_in_changes_between_members_as_percent_of_their_mean_size": 1.6}}}]}